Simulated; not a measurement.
{"series": "Adsorption of water and the alcohols, ROH, on α-cristobalite SiO₂(101) with 4.9 F per nm², beyond DFT", "what_changes": "the group R", "about": "These values are gathered from the members' own records, and the series may have further members that aren't given here. A pair of members is compared in the methods that have both. The methods disagree on it if two put it in opposite orders, each by more than any stated margin, and it's otherwise too close to tell if one is within that margin. Signs are counted likewise. A percentage is null where the mean size is within the margin. Agreement between methods doesn't show that they're right.", "quantities": [{"quantity": "adsorption energy, in eV", "methods_and_checks": ["Plane-wave PAW DFT, with one adsorbate in a periodic slab's cell. A learned potential proposed the poses, r²SCAN+rVV10 relaxed the best, and the other functionals took its lowest structure, which they relaxed again on metals and left as it was elsewhere, so another form may be lower in them. Each value is for the lowest structure found in which the adsorbate stays whole, counted from the clean slab and the free adsorbate, and is negative for binding. A member that reacted in every start, or in effect in its lowest structure, is missing. Reactions weren't searched for and no barrier was calculated, so a member with no remark on a lower product may be only metastable too. Members can also differ in their cell, as each one's coverage shows, and unlike surfaces in their slab's thickness and in how fully they're ended. The methods beyond DFT are single points on r²SCAN+rVV10's structures. The RPA takes the whole slab and PBEsol's orbitals, and rSE adds renormalised single excitations. A CCSD(T)-corrected value is RPA+rSE's on the slab, or failing that r²SCAN+rVV10's, plus CCSD(T)'s difference from it on a capped cluster."], "members": [{"member": "H2O", "note": "0.6 per nm²; no bond to the surface; in r²SCAN+rVV10 its class is unchecked against measurements; in CCSD(T) its class is unchecked against measurements", "CCSD(T)-corrected": -0.28, "RPA+rSE": -0.31, "RPA": -0.23, "r²SCAN+rVV10": -0.35, "rev-vdW-DF2": -0.26, "RPBE-D3": -0.24, "HSE06-D3": -0.27, "ωB97M-V": -0.33}, {"member": "EtOH", "note": "0.6 per nm²; hydrogen-bonded; in r²SCAN+rVV10 its class is unchecked against measurements; in CCSD(T) its class is unchecked against measurements", "CCSD(T)-corrected": -0.42, "RPA+rSE": -0.46, "RPA": -0.35, "r²SCAN+rVV10": -0.49, "rev-vdW-DF2": -0.4, "RPBE-D3": -0.37, "HSE06-D3": -0.43, "ωB97M-V": -0.5}], "agreement": {"margin": 0.05, "all methods": {"on_each_member's_sign": {"agree": 2, "disagree": 0}, "on_each_pair's_order": {"agree": 1, "disagree": 0}}, "RPA+rSE against CCSD(T)-corrected": {"on_each_member's_sign": {"agree": 2, "disagree": 0}, "on_each_pair's_order": {"agree": 1, "disagree": 0}, "mean_difference": -0.035, "mean_absolute_difference_as_percent_of_the_mean_size": 10.0, "mean_absolute_difference_in_changes_between_members_as_percent_of_their_mean_size": 7.1}, "RPA against CCSD(T)-corrected": {"on_each_member's_sign": {"agree": 2, "disagree": 0}, "on_each_pair's_order": {"agree": 1, "disagree": 0}, "mean_difference": 0.06, "mean_absolute_difference_as_percent_of_the_mean_size": 17.1, "mean_absolute_difference_in_changes_between_members_as_percent_of_their_mean_size": 14.3}, "r²SCAN+rVV10 against CCSD(T)-corrected": {"on_each_member's_sign": {"agree": 2, "disagree": 0}, "on_each_pair's_order": {"agree": 1, "disagree": 0}, "mean_difference": -0.07, "mean_absolute_difference_as_percent_of_the_mean_size": 20.0, "mean_absolute_difference_in_changes_between_members_as_percent_of_their_mean_size": 0.0}, "rev-vdW-DF2 against CCSD(T)-corrected": {"on_each_member's_sign": {"agree": 2, "disagree": 0}, "on_each_pair's_order": {"agree": 1, "disagree": 0}, "mean_difference": 0.02, "mean_absolute_difference_as_percent_of_the_mean_size": 5.7, "mean_absolute_difference_in_changes_between_members_as_percent_of_their_mean_size": 0.0}, "RPBE-D3 against CCSD(T)-corrected": {"on_each_member's_sign": {"agree": 2, "disagree": 0}, "on_each_pair's_order": {"agree": 1, "disagree": 0}, "mean_difference": 0.045, "mean_absolute_difference_as_percent_of_the_mean_size": 12.9, "mean_absolute_difference_in_changes_between_members_as_percent_of_their_mean_size": 7.1}, "HSE06-D3 against CCSD(T)-corrected": {"on_each_member's_sign": {"agree": 2, "disagree": 0}, "on_each_pair's_order": {"agree": 1, "disagree": 0}, "mean_difference": 0.0, "mean_absolute_difference_as_percent_of_the_mean_size": 2.9, "mean_absolute_difference_in_changes_between_members_as_percent_of_their_mean_size": 14.3}, "ωB97M-V against CCSD(T)-corrected": {"on_each_member's_sign": {"agree": 2, "disagree": 0}, "on_each_pair's_order": {"agree": 1, "disagree": 0}, "mean_difference": -0.065, "mean_absolute_difference_as_percent_of_the_mean_size": 18.6, "mean_absolute_difference_in_changes_between_members_as_percent_of_their_mean_size": 21.4}}}]}